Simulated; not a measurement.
{"film": "amorphous InGaZnO₄ (cooled at 3 K/ps)", "defect": "an added H₂ molecule", "series": "H₂ molecules in amorphous InGaZnO₄ (cooled at 3 K/ps), from site to site", "method": "Plane-wave PAW DFT in our DFT code, at the one k-point (¼, ¼, ¼) and at the film's own fixed lattice. r²SCAN found the structures, with the middle of a smooth cutoff at 330 eV in the searches and then at 540 eV. HSE06, DD-PBE0 and HISS are single points at those structures, at 510 eV. DD-PBE0 has 1/ε∞ = 0.275 of exact exchange, by the film's calculated ε∞, and HISS is a double range-separated hybrid. An even number of electrons was relaxed without spin, and then tested for a lower magnetic state in r²SCAN, but in the hybrids only at saddles with a narrow gap. \"HSE06, relaxed\" is no single point, but has each structure converged again in HSE06. At each charge DFT relaxed starting structures about the site, and for a full shell that stayed there a learned potential proposed more. The lowest form at the site was taken, which needn't be the lowest in the cell. Where hops were searched, it then settled, step by step, into any lower minimum that it reaches with its electrons kept, either over less than 0.2 eV or, if that minimum is no hop away, by a way no higher than its lowest hop. Values are for the settled form unless they say otherwise. Only intact H₂ was searched, and a split pair may lie lower. Its turning is treated as a harmonic vibration, which is crude in a wide void. A hop moves an O or H by over 1.5 Å to another site, or changes what an H is bonded to. It keeps any trapped electrons at every minimum and saddle on its way, and in r²SCAN has a barrier back of at least 0.15 eV. Its barrier is r²SCAN's highest saddle over the start, with no zero-point energy or correction for images. Where it has several, those within 0.1 eV of that one were tested too, and some lower ones, as where its prefactor is large. Its rate adds the waiting time over any of them that lengthens the wait by a quarter or more in some method. An untested one may still be the slowest. A rate is along that one way, and counts no time in any minimum but the start. A hop's end may fall further. A single hop may be undone, so these aren't the activation energies of diffusion. Climbing-image nudged elastic bands (NEBs) ran towards the likeliest neighbouring minima. A saddle was sought at each hump, and any that converged was relaxed down both sides, until saddles, or NEBs with no hump, joined the two ends, or a few rounds had run. The lowest hops found are given, with each sort of end in turn. Rates are from harmonic transition-state theory with quantum modes and no thermal expansion, times Skodje and Truhlar's tunnelling factor for a parabolic barrier. A prefactor is one saddle's rate divided by exp(−barrier/kT), so it includes the zero-point energy, which the barrier leaves out. Every method's rate has r²SCAN's prefactor, in which any other mode within 15 cm⁻¹ of zero counts as 15. The modes are the whole cell's, at the lower cutoff. Structures and charges are r²SCAN's. In, Ga and Zn count as bonded to O within 2.65, 2.35 and 2.5 Å, and to H within 2.45, 2.2 and 2.25. A bond to O is broken or made if it passes that by 0.15 Å on both sides. Coordinates are in Å from the O, the vacant site, the H or the middle of two H.", "film's_making": "The film is modelled by 8 cubic, periodic and stoichiometric cells of 168 atoms, with no surface and no hydrogen of their own. A learned potential cooled each from a melt, at 3 K/ps from 1,900 to 700 K, at no pressure. r²SCAN relaxed the cells to zero pressure, though a cube keeps a shear stress of about 1 GPa, and aged them: it put a vacancy (neutral, and +2) or a proton at each O, or a hydride beside each metal atom, relaxed, undid that and relaxed again, and kept any form that was over 0.04 eV lower with no O–O or metal–metal bond. A wider search can still find lower ones. A sputtered or ALD film isn't made so, and its structure may differ.", "known_errors": "At 34 sites r²SCAN's search was repeated with twice the effort and another seed. Of their 50 lowest barriers, 37 stayed within 0.05 eV. The rest moved by a median of 24%, and three several-fold, mostly as the defect began in another form. At the full cutoff and with opposite finite differences, 12 hops' r²SCAN prefactors moved by 0.08 of a decade (root mean square; 20%), but the harmonic approximation itself wasn't tested. Converged again in cells eight times as large, in r²SCAN at the lower cutoff, 61 barriers moved by 0.10 eV (root mean square; 12% of their mean), and most where the defect rearranges the film widely. Nine more had saddles whose filled level lay over r²SCAN's conduction edge or within 0.3 eV of it, and at least four of those ionised. Even with their electrons kept at the defect, the nine fell by 25% on average (17% in HSE06 at those structures), and two by over 75%. At the same structures, 31 r²SCAN barriers differed in VASP by 0.05 eV (root mean square; 6%). Against the RPA at the same structures, 36 barriers of defects with H were on average 12% lower in r²SCAN, and 7 to 8% in HSE06 and DD-PBE0, while HISS's scattered by 12%. For 24 of bare vacancies, the root mean square difference was 5% in HSE06 and DD-PBE0, 10% in r²SCAN and 14% in HISS.", "lab_check": "We found no measured barrier or rate that is known to be this defect's, so these values are unchecked. Models of films' anneals and transistors' drift that were built on like calculations have missed their tests against measurements.", "cell": {"atoms": "In24 Ga24 Zn24 O96", "side_Å": 12.9, "film's_density_g/cm³": 5.88}, "site": "cell 7, site 129, an O that was chosen beside its cell's widest void", "charges": [{"charge": "0", "start": {"hydrogen_is": "H₂", "hydrogen": [{"nearest_O_Å": 2.449, "other_H_Å": 0.744, "Bader_charge_e": -0.04}, {"nearest_O_Å": 2.419, "other_H_Å": 0.744, "Bader_charge_e": 0.02}]}, "search": "33 relaxations at neighbouring places, 26 NEBs and 34 saddles", "hops": [{"hop": "from H₂ to one H on metal and a hydroxyl", "saddles_on_the_way": 1, "H_moves_Å": [4.06, 2.3], "film's_change": {"furthest_move": "O by 0.50 Å", "bonds_made": "1 In–O"}, "saddle": {"its_unstable_mode_moves_most": "H", "hydrogen": [{"nearest_O_Å": 2.09, "other_H_Å": 0.746, "Bader_charge_e": -0.06}, {"nearest_O_Å": 1.899, "other_H_Å": 0.746, "Bader_charge_e": 0.03}], "atoms_within_3.5_Å_of_the_moving_H_xyz": "H 0.00 0.00 0.00; H -0.16 -0.07 0.73; O 1.27 0.84 -1.43; O 0.17 -2.11 -0.96; Ga 0.75 -0.79 -2.12; Ga 2.07 1.26 0.17; O -1.27 0.31 2.22; O 1.23 2.00 1.61; Ga -0.64 1.96 2.10; In -2.73 -0.61 1.20; O 1.43 -2.25 2.03; O -0.82 -0.99 -3.12; In -0.02 -3.30 0.76; O -1.58 -2.31 1.94; O 3.46 0.10 0.44", "imaginary_wavenumber_cm⁻¹": 347}, "end": {"hydrogen_is": "one H on metal and a hydroxyl", "hydrogen": [{"nearest_O_Å": 2.405, "its_metals": "Ga at 1.64 Å (4 O)", "other_H_Å": 1.519, "Bader_charge_e": -0.47}, {"nearest_O_Å": 0.986, "next_O_Å": 2.65, "between_those_O_Å": 3.26, "nearest_O's_metals": "Ga at 1.85 Å (4 O), In at 2.09 Å (5 O)", "other_H_Å": 1.519, "Bader_charge_e": 0.59}]}, "end_over_the_start_eV": {"r²SCAN": -0.1, "HSE06": -0.13, "DD-PBE0": -0.13, "HISS": -0.05, "HSE06, relaxed": -0.12}, "barrier_eV": {"r²SCAN": 0.95, "HSE06": 0.93, "DD-PBE0": 0.93, "HISS": 0.94, "HSE06, relaxed": 0.93}, "barrier's_range_across_methods": {"eV": 0.02, "percent_of_their_mean": 2}, "zero-point_change_eV": 0.02, "rates": {"100 °C": {"prefactor_THz": 2.1, "log10_of_the_rate_per_second": {"r²SCAN": -0.5, "HSE06": -0.3, "DD-PBE0": -0.3, "HISS": -0.4, "HSE06, relaxed": -0.3}, "range_in_decades": 0.3, "H's_rate_over_D's": 1.3}, "250 °C": {"prefactor_THz": 2.4, "log10_of_the_rate_per_second": {"r²SCAN": 3.2, "HSE06": 3.4, "DD-PBE0": 3.4, "HISS": 3.3, "HSE06, relaxed": 3.4}, "range_in_decades": 0.2, "H's_rate_over_D's": 1.4}, "400 °C": {"prefactor_THz": 2.5, "log10_of_the_rate_per_second": {"r²SCAN": 5.3, "HSE06": 5.4, "DD-PBE0": 5.4, "HISS": 5.3, "HSE06, relaxed": 5.4}, "range_in_decades": 0.2, "H's_rate_over_D's": 1.4}}}, {"hop": "H₂ moves to another place", "saddles_on_the_way": 2, "H_moves_Å": [5.12, 5.15], "film's_change": {"furthest_move": "O by 0.21 Å"}, "saddle": {"its_unstable_mode_moves_most": "H", "hydrogen": [{"nearest_O_Å": 2.187, "its_metals": "Ga at 2.12 Å (4 O), Zn at 2.13 Å (4 O)", "other_H_Å": 0.75, "Bader_charge_e": -0.14}, {"nearest_O_Å": 1.832, "other_H_Å": 0.75, "Bader_charge_e": 0.12}], "atoms_within_3.5_Å_of_the_moving_H_xyz": "H 0.00 0.00 0.00; H -0.53 0.50 0.18; Ga 0.86 -0.23 -1.92; Zn -1.40 -1.60 0.17; O -0.57 -1.39 -1.59; O 0.73 1.55 -1.49; O -0.17 -1.38 1.80; Ga 0.38 0.34 2.27; O -1.09 1.30 1.73; O 2.09 0.69 1.61; O 2.48 -0.77 -1.27; O -3.00 -0.55 0.55; In -0.98 2.79 -1.64", "imaginary_wavenumber_cm⁻¹": 273}, "end": {"hydrogen_is": "H₂", "hydrogen": [{"nearest_O_Å": 2.117, "its_metals": "In at 2.30 Å (6 O)", "other_H_Å": 0.752, "Bader_charge_e": -0.04}, {"nearest_O_Å": 1.932, "its_metals": "In at 2.39 Å (6 O)", "other_H_Å": 0.752, "Bader_charge_e": 0.03}]}, "end_over_the_start_eV": {"r²SCAN": 0.37, "HSE06": 0.33, "DD-PBE0": 0.32, "HISS": 0.29, "HSE06, relaxed": 0.33}, "barrier's_range_across_methods": {"eV": 0.04, "percent_of_their_mean": 4}, "zero-point_change_eV": 0.06, "other_saddles_that_slow_it": [{"over_r²SCAN's_highest_eV": {"r²SCAN": -0.11, "HSE06": -0.09, "DD-PBE0": -0.07, "HISS": -0.02}, "imaginary_wavenumber_cm⁻¹": 198, "zero-point_change_eV": 0.05, "prefactor_THz": {"100 °C": 0.31, "250 °C": 0.41, "400 °C": 0.46}}], "rates": {"100 °C": {"prefactor_THz": 0.19, "log10_of_the_rate_per_second": {"r²SCAN": -3.2, "HSE06": -2.7, "DD-PBE0": -2.6, "HISS": -2.9, "HSE06, relaxed": -2.8}, "range_in_decades": 0.5, "H's_rate_over_D's": 1.0}, "250 °C": {"prefactor_THz": 0.25, "log10_of_the_rate_per_second": {"r²SCAN": 1.1, "HSE06": 1.4, "DD-PBE0": 1.5, "HISS": 1.2, "HSE06, relaxed": 1.4}, "range_in_decades": 0.4, "H's_rate_over_D's": 1.2}, "400 °C": {"prefactor_THz": 0.29, "log10_of_the_rate_per_second": {"r²SCAN": 3.4, "HSE06": 3.7, "DD-PBE0": 3.7, "HISS": 3.5, "HSE06, relaxed": 3.6}, "range_in_decades": 0.3, "H's_rate_over_D's": 1.2}}, "notes": ["Its rates, and H's over D's (in r²SCAN), count the other saddle given too, while the barrier and the prefactor beside them are those of r²SCAN's highest alone. A height over it is from single points at both saddles, as the search left them, with spin tested only at a narrow gap. Relaxed HSE06 takes HSE06's."]}, {"hop": "from H₂ to one H on metal and a hydroxyl", "saddles_on_the_way": 2, "H_moves_Å": [1.99, 0.38], "film's_change": {"furthest_move": "Zn by 1.43 Å", "move_over_0.5_Å": "2 Zn, 1 In, 2 O and 1 Ga", "bonds_broken": "1 In–O, 1 Ga–O and 2 Zn–O", "bonds_made": "2 In–O, 2 Ga–O and 2 Zn–O"}, "saddle": {"its_unstable_mode_moves_most": "H", "hydrogen": [{"nearest_O_Å": 1.257, "next_O_Å": 2.36, "between_those_O_Å": 2.69, "nearest_O's_metals": "Ga at 1.91 Å (4 O), Ga at 2.00 Å (4 O), Ga at 2.08 Å (5 O)", "other_H_Å": 1.028, "Bader_charge_e": 0.42}, {"nearest_O_Å": 2.273, "its_metals": "In at 2.05 Å (5 O)", "other_H_Å": 1.028, "Bader_charge_e": -0.41}], "atoms_within_3.5_Å_of_the_moving_H_xyz": "H 0.00 0.00 0.00; H -0.18 -0.33 0.96; O -0.03 0.41 -1.19; Ga -1.66 1.32 -0.77; O 0.46 -2.20 -0.74; Ga 1.85 -1.76 0.44; Ga 0.03 -1.28 -2.25; O -1.16 2.30 0.69; O 2.40 -0.21 1.18; O -2.75 -0.13 -0.43; In -0.54 -1.31 2.72; Ga 1.25 1.59 -2.32; O 2.69 0.62 -1.65; Ga 0.39 3.29 0.40; O 0.96 -2.75 1.77; O 1.97 2.68 1.05", "imaginary_wavenumber_cm⁻¹": 1116}, "end": {"hydrogen_is": "one H on metal and a hydroxyl", "hydrogen": [{"nearest_O_Å": 0.977, "next_O_Å": 1.76, "between_those_O_Å": 2.71, "nearest_O's_metals": "Ga at 1.87 Å (4 O), Ga at 1.94 Å (5 O)", "other_H_Å": 2.36, "Bader_charge_e": 0.63}, {"nearest_O_Å": 2.593, "its_metals": "In at 1.73 Å (4 O)", "other_H_Å": 2.36, "Bader_charge_e": -0.34}]}, "end_over_the_start_eV": {"r²SCAN": 0.32, "HSE06": 0.27, "DD-PBE0": 0.27, "HISS": 0.29, "HSE06, relaxed": 0.26}, "barrier_eV": {"r²SCAN": 1.09, "HSE06": 1.17, "DD-PBE0": 1.19, "HISS": 1.3, "HSE06, relaxed": 1.17}, "barrier's_range_across_methods": {"eV": 0.21, "percent_of_their_mean": 18}, "zero-point_change_eV": -0.05, "rates": {"100 °C": {"prefactor_THz": 54.0, "log10_of_the_rate_per_second": {"r²SCAN": -1.0, "HSE06": -2.0, "DD-PBE0": -2.4, "HISS": -3.8, "HSE06, relaxed": -2.1}, "range_in_decades": 2.9, "H's_rate_over_D's": 4.3}, "250 °C": {"prefactor_THz": 16.0, "log10_of_the_rate_per_second": {"r²SCAN": 2.7, "HSE06": 2.0, "DD-PBE0": 1.7, "HISS": 0.7, "HSE06, relaxed": 1.9}, "range_in_decades": 2.0, "H's_rate_over_D's": 2.9}, "400 °C": {"prefactor_THz": 8.5, "log10_of_the_rate_per_second": {"r²SCAN": 4.8, "HSE06": 4.2, "DD-PBE0": 4.0, "HISS": 3.2, "HSE06, relaxed": 4.2}, "range_in_decades": 1.6, "H's_rate_over_D's": 2.4}}}]}], "note_on_the_runs": "A run of rough relaxations has up to four, with the time of all and the steps of the longest.", "run_times": ["rough r²SCAN relaxations of a search, in our DFT code, 9 runs (170 atoms): 114 to 630 s each on 8 vCPUs (AMD EPYC, Intel Xeon).", "rough r²SCAN bands, with their saddles and descents, in our DFT code, 26 runs (170 atoms): 336 to 2,706 s each on 8 vCPUs (AMD EPYC, Intel Xeon).", "r²SCAN saddle search and single point, in our DFT code, 3 runs (170 atoms): 302 to 352 s each on 8 vCPUs (AMD EPYC).", "single points in HSE06, DD-PBE0, HISS, with the search for lower states, in our DFT code, 6 runs (170 atoms): 37 to 51 s each on one H200.", "HSE06 saddle search and single point, in our DFT code, 3 runs (170 atoms): 31 to 74 s each on one H200.", "r²SCAN relaxation and single point, in our DFT code, 3 runs (170 atoms): 197 to 333 s each on 8 vCPUs (AMD EPYC).", "HSE06 relaxation and single point, in our DFT code, 3 runs (170 atoms): 21 to 28 s each on one H200.", "the whole cell's rough r²SCAN force constants, by finite differences, in our DFT code, 4 runs (170 atoms): 160 to 399 s each on one H200.", "the whole cell's rough r²SCAN force constants, by finite differences, in our DFT code (170 atoms): 194 s on one H100.", "single points in r²SCAN, HSE06, DD-PBE0, HISS, with the search for lower states, in our DFT code, 2 runs (170 atoms): 40 to 48 s each on one H100."]}